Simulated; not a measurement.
{"reaction": "Ru(CH3)Cp(CO)2 + HBr → RuCpBr(CO)2 + CH4", "what": "Protolysis in the gas: the Br of HBr takes the place of CH3 on Ru, and that leaves with its H.", "abbreviations": {"Cp": "cyclopentadienyl, C5H5"}, "about": "One reaction of two uncharged molecules in the gas. The first is a precursor for atomic layer or chemical vapour deposition, a fragment of one or the product of its earlier exchanges, and the other a co-reactant, etchant, by-product or radical that it may meet. Such reactions run where doses overlap, and are only analogues of those on a surface. The reaction was listed by rule, so the same pair may react faster in another way, and its molecules may never have been made. Each is taken as a monomer, though some, such as BH3 and many of Al's, dimerise. Formulas show which atoms are joined, and no multiple bonds.", "method": {"program": "PySCF 2.15.1, in Gaussian basis sets with density fitting. Elements beyond Kr have scalar-relativistic core potentials, and lighter ones no relativity.", "search": "The learned potential OrbMol-v2 searched each molecule's shapes, conformers and spins. It sought the path from random guesses with the bonds half made, and by drawing the free molecules together, and followed each saddle down on both sides. Isomers of one complex are taken to interconvert freely.", "structures": "The lowest few forms of each molecule and the lowest path's saddles were relaxed in ωB97X-D3(BJ), in def2-TZVP with def2-SVP on C and H. So were that path's intermediates, and the reactants' complex and the deepest one where the potential binds them by over 34 kJ/mol, in one whole spin. That functional also gave the harmonic vibrations (by finite differences), the dipoles, the Mayer bond orders and the Hirshfeld charges, whose free atoms are spherical, spin-restricted Hartree–Fock ones.", "energies": "Single points on those structures in def2-TZVPD, with no counterpoise correction. ωB97M-V is the main method, and each molecule has the spin that is lowest in it. Open shells are unrestricted, and so is a singlet saddle, pair's complex or molecule with a partly filled d shell, where ωB97X-D3(BJ) finds that lower. Those states were tested for stability only in that functional, from which the others start. The d⁰ molecules of Cr, Ru and Os were tested too, unless a doubt says otherwise, but are taken as open shells only where all four functionals prefer that by 8 kJ/mol or more, since exact exchange favours it. Other singlet molecules are restricted and untested. r²SCAN has no exact exchange, and usually puts barriers too low. Spin–orbit coupling is left out, but for the levels of free O, OH and halogen atoms, which are from separate first-order PBE0 runs in our DFT code.", "thermal_terms": "Ideal gases at 1 bar, of rigid rotors with unscaled harmonic vibrations, each in one conformer. The entropy of modes under about 100 cm⁻¹ is damped by Grimme's formula. All the methods share these terms.", "rates": "Transition-state theory from the free reactants over each saddle, with Eckart's tunnelling. That is in series with their meeting, as hard spheres 5 Å across, and with the products' parting, by detailed balance with such a meeting (or for a single product, with its falling apart at kT/h). They're forward rates, in the limit of high pressure, with any complex in a steady state. An error of 10 kJ/mol changes one eightfold at 300 °C. The shared entropies' error can be tenfold too, and isn't in the spread."}, "known_errors": ["Against measurements on small molecules, ωB97M-V missed three of our five marks. Its reaction enthalpies are off by 7 kJ/mol on average (8%) in 27 cases with no transition metal, which passed, and by 20 (24%) in 14 with one, which missed. Its 16 rates of abstraction are off threefold on average, which passed. Its 12 other rates are off twentyfold, and their changes between like cases by 106%, which missed. The worst are its only two of transition metals: Ti(NMe2)4 with NH3 is ten million times too slow, for no known reason, and Fe(CO)4 with H2, which changes spin, 20,000 times too fast. Its 20 activation energies are off by 7 kJ/mol (42%), which missed. In that order CCSD(T), which lacks that Ti case, is off by 6%, 16%, elevenfold, eightfold and 21%. Four more cases have no calculated rate. Nearly all the rates are of silanes and germanes, and none is of Mo, W, Ru, Rh or Ir, nor of an exchange between centres, a silylation, an addition to an oxo or a transfer of O.", "In 47 random cases with a rate, most of them small, a separate search from other random starts gave one over ten times higher in 1 (2%), by 300,000 times, and over ten times lower in 2.", "DFT refines only the potential's lowest saddle for a stage, unless that fails. "], "molecules": {"Ru(CH3)Cp(CO)2": {"spin": "singlet", "reacting_bonds": ["Ru–C 2.12 Å, order 0.94"], "charges_e": ["Ru +0.33"], "dipole_D": 3.07, "symmetry_number": 1}, "HBr": {"spin": "singlet", "reacting_bonds": ["H–Br 1.42 Å, order 0.99"], "dipole_D": 0.95, "symmetry_number": 1}, "RuCpBr(CO)2": {"spin": "singlet", "reacting_bonds": ["Ru–Br 2.50 Å, order 0.89"], "charges_e": ["Ru +0.31"], "dipole_D": 5.91, "symmetry_number": 1}, "CH4": {"spin": "singlet", "reacting_bonds": ["H–C 1.10 Å, order 1.00"], "dipole_D": 0.0, "symmetry_number": 12}}, "reaction_enthalpy_at_298_K_kJ_mol": {"ωB97M-V": -129.3, "PW6B95-D3(BJ)": -131.7, "PBE0-D3(BJ)": -124.5, "r²SCAN-D4": -120.5, "range": "11.2 kJ/mol, 9% of their mean size", "signs": "agree"}, "of_which_zero_point_kJ_mol": 7.2, "reaction_entropy_at_298_K_J_mol_K": -4.4, "ωB97M-V_reaction_free_energy_at_1_bar_kJ_mol": {"100 °C": -127.3, "200 °C": -126.3, "300 °C": -124.9, "400 °C": -123.4}, "paths": [{"whole_spin": "singlet", "tries": 192, "path": "The lowest found. A lower one may exist.", "stages": [{"saddle_between": "the reactants' complex and an intermediate that of the reacting bonds has only the old Ru–C and the new H–C, by descents on the potential, whose saddle is like this one", "imaginary_mode_cm-1": "1202i", "enthalpy_over_the_free_reactants_at_298_K_kJ_mol": {"ωB97M-V": 67.6, "PW6B95-D3(BJ)": 68.3, "PBE0-D3(BJ)": 61.0, "r²SCAN-D4": 62.7, "range": "7.3 kJ/mol, 11% of their mean size", "signs": "agree"}, "of_which_zero_point_kJ_mol": -1.3, "entropy_at_298_K_J_mol_K": -139.5, "parting": ["Ru–C 2.28 Å, order 0.64", "H–Br 1.85 Å, order 0.48"], "forming": ["Ru–Br 3.52 Å, order 0.10", "H–C 1.40 Å, order 0.35"], "other_bonds_between_the_two": ["Ru–H 2.04 Å, order 0.15"], "charge_on_the_first_reactants_atoms_e": 0.39, "structure_Å": "Ru 0.00 0.00 0.00; C -1.68 -0.89 -1.27; H -1.29 -1.17 -2.26; H -2.46 -1.62 -1.01; H -2.21 0.07 -1.32; C -1.21 1.25 1.38; H -2.08 1.83 1.09; C 0.15 1.71 1.40; H 0.49 2.69 1.09; C 0.98 0.65 1.88; H 2.06 0.69 2.02; C 0.12 -0.47 2.19; H 0.43 -1.45 2.54; C -1.21 -0.10 1.88; H -2.07 -0.76 1.95; C 1.32 -1.25 -0.58; O 2.15 -1.96 -0.89; C 0.32 1.08 -1.51; O 0.50 1.79 -2.39; Br -0.93 -3.35 0.54; H -1.08 -1.71 -0.30"}, {"saddle_between": "an intermediate that of the reacting bonds has only the old Ru–C and the new H–C and the products' complex, by descents on the potential, whose saddle is like this one", "imaginary_mode_cm-1": "74i", "enthalpy_over_the_free_reactants_at_298_K_kJ_mol": {"ωB97M-V": 44.5, "PW6B95-D3(BJ)": 37.8, "PBE0-D3(BJ)": 45.6, "r²SCAN-D4": 44.7, "range": "7.8 kJ/mol, 18% of their mean size", "signs": "agree"}, "of_which_zero_point_kJ_mol": 9.4, "entropy_at_298_K_J_mol_K": -125.7, "parting": ["Ru–C 2.73 Å, order 0.23", "H–Br 2.61 Å, order 0.05"], "forming": ["Ru–Br 3.31 Å, order 0.21", "H–C 1.12 Å, order 0.83"], "other_bonds_between_the_two": ["Ru–H 2.01 Å, order 0.15", "C–Br 2.64 Å, order 0.25"], "charge_on_the_first_reactants_atoms_e": 0.49, "structure_Å": "Ru 0.00 0.00 0.00; C -1.55 -1.79 -1.36; H -1.76 -2.87 -1.32; H -2.39 -1.23 -0.92; H -1.37 -1.48 -2.39; C -0.83 1.43 1.44; H -1.38 2.32 1.14; C 0.61 1.32 1.57; H 1.32 2.14 1.44; C 0.90 0.00 2.05; H 1.90 -0.42 2.22; C -0.30 -0.72 2.11; H -0.38 -1.79 2.32; C -1.39 0.16 1.73; H -2.44 -0.10 1.71; C 1.73 -0.42 -0.82; O 2.74 -0.30 -1.34; C -0.47 1.11 -1.44; O -0.78 1.87 -2.24; Br 1.59 -2.90 0.09; H -0.60 -1.76 -0.77"}]}], "rates": {"°C": [100, 200, 300, 400], "log10_rate_constant_cm3_per_molecule_and_s": {"ωB97M-V": [-22.8, -20.8, -19.5, -18.6], "PW6B95-D3(BJ)": [-22.9, -20.9, -19.6, -18.6], "PBE0-D3(BJ)": [-21.8, -20.1, -18.9, -18.1], "r²SCAN-D4": [-22.1, -20.3, -19.1, -18.2], "range": [1.1, 0.8, 0.7, 0.5]}, "ωB97M-V_log10_chance_per_collision": [-13.2, -11.3, -10.1, -9.1], "ωB97M-V_limited_at_300_°C_by": "a saddle", "ωB97M-V_tunnelling_factor_at_the_highest_saddle": [2.9, 1.9, 1.5, 1.3]}, "run_times": ["search over shapes, conformers and spins, with the learned potential OrbMol-v2, 4 runs (2 to 19 atoms): 9 to 166 s each on 4 vCPUs (AMD EPYC, Intel Xeon).", "ωB97X-D3(BJ) relaxations and vibrations, and single points in four functionals, in PySCF, 2 runs (16 to 19 atoms): 2,860 to 3,893 s each on 8 vCPUs (AMD EPYC).", "ωB97X-D3(BJ) relaxations and vibrations, and single points in four functionals, in PySCF, 2 runs (2 to 5 atoms): 10 to 15 s each on 4 vCPUs (AMD EPYC).", "search for a reaction's path, with the learned potential OrbMol-v2, 2 runs (21 atoms): 573 to 579 s each on 16 vCPUs (Intel Xeon).", "ωB97X-D3(BJ) saddle search and vibrations, and single points in four functionals, in PySCF, 2 runs (21 atoms): 1,862 to 2,701 s each on 16 vCPUs (AMD EPYC).", "ωB97X-D3(BJ) relaxation of a complex, in PySCF (21 atoms): 1,400 s on 16 vCPUs (AMD EPYC)."]}